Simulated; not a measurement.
{"material": "amorphous Si₇₀Al₁₆La₁₄ oxynitride with 40% N", "family": "silicate, aluminate and oxynitride glasses", "design": {"Al": 16, "Mg": 0, "Sr": 0, "La": 14, "Y": 0, "Sc": 0, "Ta": 0, "Ti": 0, "nitrogen": 40}, "nominal_atomic_percent": {"Si": 27.54, "Al": 6.29, "La": 5.51, "O": 36.39, "N": 24.26}, "method": "One small cell of this glass, which a learned potential quenched from the melt. r²SCAN in the DFT code relaxed the atoms without spin, in a cell whose volume the potential had set, and HSE06 was run on the result. A gap lies between a cell's highest filled and lowest empty levels at Γ, so tail and defect states count. The formation energy is from the elements' crystals and O₂ and N₂ molecules, with no correction. The quench is many orders of magnitude faster than any real melt's, and the glass has no hydrogen or pores, so a deposited film may be denser or lighter. This composition may crystallise, unmix or lose nitrogen when it is really melted.", "check_against_measurements": "None of these values has been checked against measurements.", "atoms_in_the_cell": {"Al": 5, "La": 4, "N": 19, "O": 29, "Si": 22}, "shows_crystalline_order": false, "formation_energy_ev_per_atom": -2.229, "r2scan_gap_ev": 3.643, "hse06_gap_ev": 4.779, "relaxation": {"converged": true, "steps": 8, "energy_change_ev": -0.124, "largest_force_left_ev_per_angstrom": 0.046}, "structure_from_the_learned_potential": {"cubic_cell_side_angstrom": 10.059, "positions_angstrom": {"Al": [[7.278, 7.911, 6.179], [6.294, 1.439, 9.424], [2.57, 9.08, 1.504], [3.758, 2.002, 5.531], [2.98, 4.763, 6.014]], "La": [[8.966, 3.544, 9.258], [3.27, 6.034, 1.729], [4.071, 8.166, 4.706], [8.752, 2.143, 2.645]], "N": [[8.47, 3.386, 6.584], [8.496, 5.889, 0.264], [9.183, 8.263, 3.937], [5.985, 9.592, 9.786], [3.771, 3.739, 4.531], [2.473, 1.565, 4.149], [1.35, 6.432, 3.442], [2.532, 1.945, 9.202], [5.682, 8.186, 7.187], [9.851, 0.951, 5.241], [1.207, 9.461, 8.358], [8.939, 8.696, 6.679], [0.781, 6.908, 8.69], [1.152, 4.178, 8.514], [1.358, 9.025, 4.865], [4.451, 5.882, 5.963], [6.627, 8.727, 4.468], [1.267, 5.411, 6.039], [8.715, 8.612, 9.351]], "O": [[7.333, 6.596, 2.686], [7.847, 3.957, 1.813], [4.793, 5.97, 3.408], [7.861, 1.12, 0.265], [2.401, 1.021, 6.549], [2.763, 7.93, 0.178], [7.687, 9.028, 1.839], [3.387, 3.375, 7.071], [6.829, 1.22, 3.3], [7.352, 0.959, 5.832], [3.252, 7.1, 7.855], [5.624, 5.696, 8.392], [2.755, 0.678, 1.35], [9.13, 1.06, 7.852], [5.666, 1.04, 7.823], [6.229, 3.209, 9.429], [3.634, 8.247, 2.592], [6.488, 4.191, 4.788], [0.953, 8.791, 2.055], [9.073, 4.968, 4.464], [9.043, 5.707, 7.879], [7.383, 6.19, 6.006], [3.757, 4.345, 9.555], [5.802, 5.335, 0.897], [2.779, 3.198, 1.837], [0.453, 2.245, 0.983], [3.669, 9.614, 8.288], [4.867, 0.662, 5.148], [1.11, 3.826, 3.746]], "Si": [[9.168, 6.883, 9.199], [5.071, 4.959, 4.616], [8.675, 1.741, 6.358], [0.615, 5.263, 4.442], [2.099, 7.944, 8.746], [0.645, 5.534, 7.641], [4.81, 6.71, 7.418], [0.762, 8.012, 3.436], [2.415, 0.578, 8.18], [7.575, 9.484, 0.293], [7.425, 5.499, 1.471], [2.539, 3.074, 3.475], [2.667, 3.511, 8.569], [2.053, 1.999, 0.835], [6.414, 0.425, 4.62], [9.527, 9.485, 8.09], [1.496, 0.679, 5.109], [5.393, 4.592, 9.549], [7.884, 4.691, 5.595], [7.651, 8.113, 3.187], [5.325, 9.54, 8.226], [9.67, 9.199, 5.27]]}}, "structure_relaxed_by_dft": {"cubic_cell_side_angstrom": 10.059, "positions_angstrom": {"Al": [[7.265, 7.904, 6.193], [6.292, 1.425, 9.405], [2.562, 9.094, 1.497], [3.759, 2.007, 5.542], [2.987, 4.777, 6.008]], "La": [[9.015, 3.554, 9.278], [3.25, 6.031, 1.701], [4.058, 8.167, 4.691], [8.8, 2.148, 2.685]], "N": [[8.422, 3.367, 6.548], [8.508, 5.899, 0.257], [9.178, 8.257, 3.93], [5.974, 9.601, 9.782], [3.764, 3.762, 4.521], [2.461, 1.578, 4.159], [1.323, 6.445, 3.395], [2.537, 1.945, 9.185], [5.664, 8.196, 7.205], [9.834, 0.935, 5.268], [1.187, 9.467, 8.363], [8.934, 8.677, 6.677], [0.8, 6.933, 8.68], [1.216, 4.225, 8.514], [1.352, 9.021, 4.857], [4.458, 5.889, 5.948], [6.616, 8.712, 4.48], [1.279, 5.418, 6.023], [8.693, 8.61, 9.341]], "O": [[7.339, 6.578, 2.698], [7.912, 3.972, 1.816], [4.758, 6.012, 3.403], [7.848, 1.107, 0.267], [2.422, 1.004, 6.552], [2.746, 7.934, 0.187], [7.676, 9.007, 1.838], [3.413, 3.371, 7.048], [6.905, 1.217, 3.373], [7.335, 0.881, 5.928], [3.256, 7.065, 7.864], [5.614, 5.691, 8.402], [2.801, 0.687, 1.331], [9.127, 1.065, 7.865], [5.52, 1.053, 7.849], [6.272, 3.204, 9.398], [3.599, 8.225, 2.578], [6.498, 4.222, 4.735], [0.943, 8.861, 2.06], [9.069, 5.02, 4.487], [9.078, 5.676, 7.895], [7.357, 6.176, 6.051], [3.794, 4.313, 9.56], [5.828, 5.308, 0.898], [2.771, 3.201, 1.835], [0.48, 2.244, 0.945], [3.606, 9.535, 8.34], [4.872, 0.674, 5.119], [1.098, 3.834, 3.733]], "Si": [[9.184, 6.893, 9.184], [5.073, 4.974, 4.59], [8.649, 1.724, 6.373], [0.616, 5.283, 4.425], [2.128, 7.97, 8.736], [0.673, 5.561, 7.628], [4.817, 6.705, 7.412], [0.751, 8.032, 3.41], [2.398, 0.574, 8.179], [7.558, 9.477, 0.299], [7.453, 5.501, 1.47], [2.527, 3.082, 3.472], [2.7, 3.507, 8.552], [2.069, 1.992, 0.825], [6.431, 0.413, 4.663], [9.507, 9.484, 8.086], [1.478, 0.673, 5.111], [5.426, 4.572, 9.548], [7.875, 4.699, 5.594], [7.643, 8.106, 3.19], [5.274, 9.531, 8.246], [9.672, 9.187, 5.268]]}}, "run_times": ["a learned potential's quench at 7 K/ps in LAMMPS, 4 melts to a run, 4 runs (399 atoms): 4,618 to 5,769 s each on 4 vCPUs (AMD EPYC).", "a learned potential's quench of 6 small cells in LAMMPS (79 atoms): 244 s on 4 vCPUs (AMD EPYC).", "r²SCAN relaxation, 6 runs (79 to 81 atoms): 35 to 121 s each on 16 vCPUs (AMD EPYC, Intel Xeon).", "r²SCAN single point, 6 runs (79 to 81 atoms): 6 to 18 s each on 16 vCPUs (AMD EPYC, Intel Xeon).", "HSE06 single point, 6 runs (79 to 81 atoms): 13 to 30 s each on 16 vCPUs (AMD EPYC)."]}